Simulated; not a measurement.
{"material": "Fm-3m TaN(100) on R-3m B(01-12)", "family": "metals on semiconductors and insulators", "design": {"substrate": "B", "film": "TaN Fm-3m", "fit": 1}, "method": "One abrupt interface between two stoichiometric slabs in vacuum, at 0 K, with the film strained to the substrate. Indices are on the axes of each space group's standard setting. Each crystal was relaxed beforehand in r²SCAN+rVV10 in VASP. The learned potential PET-MAD ranked its faces and endings, and with D3 chose the arrangement, and but for magnetic metals and some other magnets set the film's thinning and inner displacements and each slab's far face, which DFT holds as they are. r²SCAN+rVV10 in our DFT code (PAW, 480 eV, dipole correction) relaxed up to 6 Å on each side of the interface, and the same atoms of each slab alone, for up to three pairs of endings. The values are those of the pair with the highest work of separation less the cost of its two cuts, which is the potential's less what the bare slabs gain in DFT. Band edges are those of the unstrained bulk crystals in HSE06, plus any spin–orbit shift from r²SCAN in VASP, lined up by the atoms' potentials in each slab's middle, and followed to the interface along any field there.", "check_against_measurements": {"summary": "The barriers were compared with published measurements on 249 pairs, whatever face was measured and with a pair's two barriers related by its measured gap, and were 0.45 eV off for electrons and 0.53 for holes (root mean square), with the largest misses on wide gaps. Their differences between two substrates under one metal beat predicting none, though for electrons only narrowly without the gaps of over 5 eV, but those between two metals on one substrate didn't: they were 0.44 eV off against 0.38, though 70% of those measured at 0.2 eV or more had the right sign. The works were compared with those of 62 pairs, mostly from liquid drops on ceramics or glass and then raised by 28% (the median by which the solid metals' calculated surface energies exceed their liquids' measured surface tensions), and were 0.76 J/m² too high on average, most of all on nitrides, SiC and diamond, and their differences were worse than predicting none (1.04 against 0.54 J/m²). The dipole is unchecked. Where two metals' barriers were calculated to differ by 0.65 eV or more, the measured difference was typically a third of that, so a ranking of metals is the calculation's, and may not hold in real contacts. The 25 electron barriers that were calculated at 0.6 eV or less, with 1.5 eV or more for holes, were 0.5 eV too low on average. About a fifth of the library was added after this comparison: most of its magnets, ordered alloys and semimetals, every crystal of over 24 atoms, and those with Pr, Nd or a noble gas. Eleven electron barriers with those metals, seven of them Cr's, were then 0.77 eV off, or 0.43 without Cr on BN, which was 2.2 eV too low. Three more were stopped unfinished.", "properties": {"electron barrier": {"bar": "missed, with an error in a change of substrate of 0.63 eV, against a bar of 0.40 and 1.31 for predicting no change", "least_change_taken_as_resolved": "0.65 eV"}, "hole barrier": {"bar": "missed, with an error in a change of substrate of 0.80 eV, against a bar of 0.40 and 1.71 for predicting no change", "least_change_taken_as_resolved": "0.8 eV"}}, "failed": {"a barrier's change between two metals on one substrate": "an error of 0.44 eV, against a bar of 0.40 and 0.38 for predicting no change", "work of separation": "an error in a change of 1.04 J/m², against a bar of 0.45 and 0.54 for predicting no change"}}, "known_limit": "Against measurements of liquid metals on crystals with a gap, this method's works of separation did worse than predicting no change. They are those of ideal, clean faces, and can be many times the measured ones, above all on diamond, SiC and nitrides. Our DFT code often warns that a k-mesh, which is shifted off Γ, lacks the crystal's symmetry. For 107 bulk crystals with that warning, the HSE06 gaps were within 0.1 eV of VASP's. Its effect on the slabs is untested.", "warnings": ["Nothing tests how far the two crystals would react in time, or whether this interface could be grown. Other faces, endings or oxygen contents can give very different values."], "substrate": {"formula": "B", "space_group": "R-3m", "lattice_lengths_A": [4.896, 4.896, 12.508], "face": "(01-12)", "cells_in_the_ending": 1, "outer_planes_before_relaxing": "B, B₂ at 0.4 Å, B₂ at 1.0 Å, B₂ at 1.6 Å", "hse06_gap_eV": 2.05, "r2scan_rvv10_gap_without_spin_orbit_coupling_eV": 1.59, "spin_orbit_coupling_included": false, "bare_ionisation_energy_eV": 5.42, "bare_electron_affinity_eV": 3.37}, "film": {"formula": "TaN", "space_group": "Fm-3m", "lattice_lengths_A": [4.389, 4.389, 4.389], "face": "(100)", "cells_in_the_ending": 1, "outer_planes_before_relaxing": "TaN, TaN at 2.2 Å", "on_the_relaxed_bare_face": "each element's outermost atom lies at a depth of 0.0 Å for N and 0.4 Å for Ta", "note": "The lattice lengths are the unstrained crystal's, and the bare levels the strained film's.", "bare_work_function_eV": 3.01}, "fit": "5 cells of TaN(100) on 2 of B(01-12), with [031] along [20-2-1], in 49.3 Å² and 180 atoms; the film is strained by +2.7% and −0.2% in the plane and −0.2% along its normal", "values": {"electron_barrier_eV": 1.55, "hole_barrier_eV": 0.5, "work_of_separation_J_per_m2": 2.67, "shortest_distance_across_A": 2.18, "interface_dipole_eV": -1.91}, "standard_errors": {}, "definitions": {"electron_barrier_eV": "The substrate's conduction edge less the Fermi level.", "hole_barrier_eV": "The Fermi level less the substrate's valence edge.", "work_of_separation_J_per_m2": "The energy to part the interface into two relaxed slabs, with the film still strained.", "shortest_distance_across_A": "The shortest distance between an atom of the substrate and one of the film.", "interface_dipole_eV": "How far joining raises the film's levels against the substrate's, from where a common vacuum level puts them."}, "search": ["the learned potential PET-MAD, with D3's dispersion, relaxed 32 placings, and has a work of separation of 3.04 J/m² for this one", "B ends, before relaxing and in one cell of its face, in B, B₂ at 0.4 Å, B₂ at 1.0 Å, B₂ at 1.6 Å", "TaN ends, before relaxing and in one cell of its face, in TaN, TaN at 2.2 Å"], "other_endings": [], "bonding": "shortest distance across 2.18 Å (Ta–B, the film's atom first); contacts within 1.17 times their covalent radii and 0.7 Å of both atoms' shortest: Ta–B 24.3 per nm² at 2.18–2.90 Å", "structure": {"cell_A": [[4.896, 5.037, 0.0], [-4.896, 5.037, 0.0], [0.0, 0.0, 43.2]], "symbols": "B B B B B B B B B B B B B B B B B B B B B B B B B B B B B B B B B B B B B B B B B B B B B B B B B B B B B B B B B B B B B B B B B B B B B B B B B B B B B B B B B B B B B B B B B B B B B B B B B B B B B B B B B B B B B B B B B B B B B B B B Ta N Ta N Ta N Ta N Ta N Ta N Ta N Ta N Ta N Ta N Ta N Ta N Ta N Ta N Ta N Ta N Ta N Ta N Ta N Ta N Ta N Ta N Ta N Ta N Ta N Ta N Ta N Ta N Ta N Ta N", "substrate_atoms": 120, "positions_from_the_learned_potential_A": [[-2.45, 7.47, 6.61], [3.26, 3.79, 6.95], [1.64, 3.79, 6.96], [-0.88, 7.37, 7.5], [0.88, 2.33, 7.5], [-2.45, 6.41, 7.95], [2.45, 4.8, 8.06], [0.98, 3.83, 8.55], [-0.98, 8.87, 8.55], [1.58, 2.27, 9.18], [-1.58, 7.31, 9.17], [2.45, 3.78, 9.56], [-0.0, 9.85, 9.94], [0.87, 1.28, 10.33], [-0.87, 6.32, 10.32], [1.44, 4.74, 10.97], [3.45, 4.74, 10.97], [0.0, 3.77, 11.42], [-0.0, 7.14, 11.56], [-1.44, 6.17, 12.01], [-3.45, 6.17, 12.01], [4.03, 4.61, 12.67], [0.87, 4.61, 12.67], [-0.0, 6.14, 13.04], [-2.45, 7.15, 13.45], [3.32, 3.64, 13.82], [1.58, 3.64, 13.82], [-1.0, 7.12, 14.48], [1.0, 2.08, 14.48], [-2.45, 6.15, 14.93], [2.45, 4.49, 15.07], [1.0, 3.52, 15.52], [-1.0, 8.55, 15.52], [1.58, 1.95, 16.18], [-1.58, 6.99, 16.18], [2.45, 3.48, 16.55], [-0.0, 9.53, 16.96], [0.87, 0.98, 17.33], [-0.87, 6.02, 17.33], [1.44, 4.46, 17.99], [3.45, 4.46, 17.99], [0.0, 3.49, 18.44], [-0.0, 6.87, 18.58], [-1.44, 5.9, 19.02], [-3.46, 5.9, 19.01], [4.03, 4.31, 19.68], [0.87, 4.32, 19.67], [-0.0, 5.82, 20.07], [-2.44, 6.86, 20.44], [-1.57, 8.36, 20.84], [1.6, 3.34, 20.8], [-1.03, 6.78, 21.53], [0.99, 1.76, 21.45], [-2.48, 5.84, 21.92], [2.44, 4.2, 22.06], [0.87, 3.28, 22.46], [-0.93, 8.28, 22.56], [1.45, 1.64, 23.15], [-1.68, 6.72, 23.23], [2.35, 3.21, 23.48], [2.45, 7.47, 6.61], [-1.64, 3.79, 6.95], [-3.26, 3.79, 6.96], [-0.88, 2.33, 7.5], [0.88, 7.36, 7.5], [2.45, 6.41, 7.95], [-2.45, 4.8, 8.06], [0.98, 8.87, 8.55], [-0.98, 3.83, 8.55], [1.58, 7.3, 9.18], [-1.58, 2.27, 9.17], [-2.45, 3.78, 9.56], [-0.0, 4.81, 9.94], [0.87, 6.32, 10.33], [-0.87, 1.28, 10.32], [-3.45, 4.74, 10.97], [-1.44, 4.74, 10.97], [0.0, 8.8, 11.42], [-0.0, 2.11, 11.56], [3.45, 6.17, 12.01], [1.44, 6.17, 12.01], [-0.87, 4.61, 12.67], [-4.03, 4.61, 12.67], [-0.0, 1.1, 13.04], [2.45, 7.15, 13.45], [-1.58, 3.64, 13.82], [-3.32, 3.64, 13.82], [-1.0, 2.08, 14.48], [1.0, 7.12, 14.48], [2.45, 6.15, 14.93], [-2.45, 4.49, 15.07], [1.0, 8.55, 15.52], [-1.0, 3.52, 15.52], [1.58, 6.99, 16.18], [-1.58, 1.95, 16.18], [-2.45, 3.48, 16.55], [-0.0, 4.49, 16.96], [0.87, 6.02, 17.33], [-0.87, 0.98, 17.33], [-3.45, 4.46, 17.99], [-1.44, 4.46, 17.99], [0.0, 8.52, 18.44], [-0.0, 1.83, 18.58], [3.46, 5.89, 19.02], [1.44, 5.9, 19.02], [-0.87, 4.32, 19.66], [-4.02, 4.32, 19.66], [0.0, 0.79, 20.06], [2.44, 6.83, 20.43], [-1.59, 3.31, 20.77], [1.57, 8.34, 20.77], [-1.0, 1.77, 21.44], [1.01, 6.79, 21.49], [2.48, 5.84, 21.97], [-2.47, 4.21, 21.97], [0.92, 8.28, 22.43], [-0.9, 3.29, 22.4], [1.65, 6.83, 23.13], [-1.49, 1.78, 23.18], [-2.37, 3.32, 23.42], [0.03, 5.79, 36.25], [-0.94, 7.81, 36.59], [-0.93, 7.98, 34.33], [0.05, 5.97, 34.1], [0.04, 5.84, 31.92], [-0.94, 7.84, 32.08], [-0.88, 8.21, 29.8], [0.01, 6.21, 29.82], [0.04, 5.84, 27.66], [-0.94, 7.88, 27.52], [-1.03, 7.93, 25.18], [0.06, 5.92, 25.57], [2.97, 4.79, 36.25], [1.99, 6.81, 36.59], [2.01, 6.97, 34.33], [2.99, 4.96, 34.1], [2.98, 4.83, 31.92], [2.0, 6.83, 32.08], [1.99, 6.99, 29.88], [3.07, 5.16, 29.81], [3.05, 4.9, 27.67], [2.01, 7.01, 27.64], [2.11, 7.02, 25.24], [3.05, 5.05, 25.56], [-0.94, 2.77, 36.25], [-1.92, 4.79, 36.59], [-1.91, 4.95, 34.33], [-0.93, 2.95, 34.1], [-0.94, 2.82, 31.92], [-1.91, 4.82, 32.08], [-1.85, 5.08, 29.77], [-0.87, 2.94, 29.83], [-0.86, 3.07, 27.67], [-1.95, 4.89, 27.41], [-2.0, 5.03, 25.03], [-0.81, 3.02, 25.58], [-2.9, 6.8, 36.25], [1.02, 3.78, 36.59], [1.03, 3.95, 34.33], [-2.89, 6.98, 34.1], [-2.9, 6.85, 31.92], [1.02, 3.81, 32.08], [1.06, 4.17, 29.8], [2.07, 2.15, 29.87], [-2.87, 6.81, 27.75], [1.14, 3.86, 27.56], [1.11, 3.99, 25.42], [-2.95, 6.88, 25.71], [1.01, 8.82, 36.25], [0.04, 0.76, 36.59], [0.05, 0.92, 34.33], [1.03, 8.99, 34.1], [1.02, 8.86, 31.92], [0.04, 0.79, 32.08], [0.23, 0.89, 29.83], [-3.71, 3.93, 29.79], [0.92, 9.08, 27.62], [-0.01, 1.02, 27.58], [0.01, 1.02, 25.03], [0.9, 9.05, 25.52]], "relaxed_positions_A": [[-2.45, 7.47, 6.61], [3.26, 3.79, 6.95], [1.64, 3.79, 6.96], [-0.88, 7.37, 7.5], [0.88, 2.33, 7.5], [-2.45, 6.41, 7.95], [2.45, 4.8, 8.06], [0.98, 3.83, 8.55], [-0.98, 8.87, 8.55], [1.58, 2.27, 9.18], [-1.58, 7.31, 9.17], [2.45, 3.78, 9.56], [-0.0, 9.85, 9.94], [0.87, 1.28, 10.33], [-0.87, 6.32, 10.32], [1.44, 4.74, 10.97], [3.45, 4.74, 10.97], [0.0, 3.77, 11.42], [0.0, 7.14, 11.56], [-1.44, 6.17, 12.01], [-3.45, 6.17, 12.01], [4.03, 4.61, 12.67], [0.87, 4.61, 12.67], [0.0, 6.14, 13.04], [-2.45, 7.15, 13.45], [3.32, 3.64, 13.82], [1.58, 3.64, 13.82], [-1.0, 7.12, 14.48], [1.0, 2.08, 14.48], [-2.45, 6.15, 14.93], [2.45, 4.49, 15.07], [1.0, 3.52, 15.52], [-1.0, 8.55, 15.52], [1.58, 1.95, 16.18], [-1.58, 6.99, 16.18], [2.45, 3.48, 16.55], [0.0, 9.53, 16.96], [0.87, 0.98, 17.33], [-0.87, 6.02, 17.33], [1.44, 4.46, 17.99], [3.45, 4.46, 17.99], [0.0, 3.49, 18.44], [0.0, 6.87, 18.58], [-1.44, 5.9, 19.03], [-3.45, 5.9, 19.03], [4.03, 4.33, 19.7], [0.87, 4.33, 19.68], [0.0, 5.86, 20.07], [-2.44, 6.89, 20.49], [-1.57, 8.41, 20.87], [1.6, 3.38, 20.85], [-1.02, 6.83, 21.55], [0.99, 1.81, 21.49], [-2.48, 5.88, 21.95], [2.45, 4.24, 22.11], [0.89, 3.31, 22.51], [-0.94, 8.31, 22.58], [1.46, 1.69, 23.19], [-1.67, 6.75, 23.25], [2.37, 3.23, 23.52], [2.45, 7.47, 6.61], [-1.64, 3.79, 6.95], [-3.26, 3.79, 6.96], [-0.88, 2.33, 7.5], [0.88, 7.36, 7.5], [2.45, 6.41, 7.95], [-2.45, 4.8, 8.06], [0.98, 8.87, 8.55], [-0.98, 3.83, 8.55], [1.58, 7.3, 9.18], [-1.58, 2.27, 9.17], [-2.45, 3.78, 9.56], [-0.0, 4.81, 9.94], [0.87, 6.32, 10.33], [-0.87, 1.28, 10.32], [-3.45, 4.74, 10.97], [-1.44, 4.74, 10.97], [0.0, 8.8, 11.42], [0.0, 2.11, 11.56], [3.45, 6.17, 12.01], [1.44, 6.17, 12.01], [-0.87, 4.61, 12.67], [-4.03, 4.61, 12.67], [0.0, 1.1, 13.04], [2.45, 7.15, 13.45], [-1.58, 3.64, 13.82], [-3.32, 3.64, 13.82], [-1.0, 2.08, 14.48], [1.0, 7.12, 14.48], [2.45, 6.15, 14.93], [-2.45, 4.49, 15.07], [1.0, 8.55, 15.52], [-1.0, 3.52, 15.52], [1.58, 6.99, 16.18], [-1.58, 1.95, 16.18], [-2.45, 3.48, 16.55], [0.0, 4.49, 16.96], [0.87, 6.02, 17.33], [-0.87, 0.98, 17.33], [-3.45, 4.46, 17.99], [-1.44, 4.46, 17.99], [0.0, 8.52, 18.44], [0.0, 1.83, 18.58], [3.45, 5.89, 19.04], [1.44, 5.89, 19.03], [-0.87, 4.34, 19.67], [-4.02, 4.33, 19.67], [0.0, 0.82, 20.06], [2.45, 6.86, 20.48], [-1.58, 3.36, 20.81], [1.57, 8.38, 20.8], [-1.0, 1.8, 21.49], [1.01, 6.84, 21.52], [2.48, 5.9, 22.02], [-2.47, 4.24, 22.01], [0.94, 8.33, 22.47], [-0.9, 3.32, 22.46], [1.62, 6.87, 23.19], [-1.48, 1.81, 23.22], [-2.37, 3.35, 23.46], [0.03, 5.82, 36.27], [-0.94, 7.85, 36.61], [-0.93, 8.01, 34.35], [0.05, 6.0, 34.12], [0.04, 5.87, 31.94], [-0.94, 7.87, 32.1], [-0.91, 8.21, 29.93], [-0.19, 6.2, 29.78], [0.08, 5.81, 27.68], [-0.94, 7.87, 27.58], [-1.02, 7.98, 25.25], [0.0, 5.93, 25.59], [2.97, 4.82, 36.27], [1.99, 6.84, 36.61], [2.01, 7.0, 34.35], [2.99, 4.99, 34.12], [2.98, 4.86, 31.94], [2.0, 6.86, 32.1], [1.83, 6.82, 29.91], [3.01, 5.09, 29.77], [3.2, 4.91, 27.65], [1.98, 7.0, 27.66], [2.09, 7.06, 25.31], [3.05, 5.11, 25.59], [-0.95, 2.8, 36.27], [-1.92, 4.82, 36.61], [-1.91, 4.99, 34.35], [-0.93, 2.98, 34.12], [-0.94, 2.85, 31.94], [-1.92, 4.85, 32.1], [-2.01, 5.09, 29.88], [-1.01, 2.9, 29.88], [-0.82, 3.17, 27.76], [-1.99, 4.96, 27.57], [-1.98, 5.08, 25.08], [-0.85, 3.06, 25.64], [-2.9, 6.83, 36.27], [1.01, 3.82, 36.61], [1.03, 3.98, 34.35], [-2.89, 7.01, 34.12], [-2.9, 6.88, 31.94], [1.02, 3.84, 32.1], [0.96, 4.14, 29.79], [2.02, 2.2, 29.89], [-2.93, 6.84, 27.81], [1.25, 3.91, 27.57], [1.07, 3.99, 25.48], [-2.9, 6.92, 25.75], [1.01, 8.85, 36.27], [0.04, 0.79, 36.61], [0.05, 0.96, 34.35], [1.03, 9.02, 34.12], [1.02, 8.89, 31.94], [0.04, 0.82, 32.1], [0.17, 0.92, 29.84], [-3.73, 3.81, 29.79], [0.88, 9.11, 27.68], [0.01, 1.12, 27.54], [0.0, 1.09, 25.11], [0.94, 9.06, 25.58]], "largest_force_eV_per_A": 0.077}, "run_times": ["structure search with the learned potential PET-MAD and D3 (180 atoms): 293 s on 16 vCPUs (Intel Xeon).", "r²SCAN+rVV10 potentials and edges of a bulk crystal in our DFT code (12 atoms): 4 s on 16 vCPUs (AMD EPYC).", "HSE06 band edges of a bulk crystal in our DFT code (12 atoms): 7 s on 16 vCPUs (Intel Xeon).", "r²SCAN+rVV10 relaxation of a slab in our DFT code, 3 runs (60 to 180 atoms): 69 to 594 s each on 16 vCPUs (AMD EPYC).", "r²SCAN+rVV10 single point of a slab in our DFT code, 3 runs (60 to 180 atoms): 79 to 294 s each on 16 vCPUs (AMD EPYC)."]}